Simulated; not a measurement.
{"formula": "TaIr4Al3", "space_group": "P4/mmm", "property": "Bader charges", "method": {"name": "r²SCAN, with Bader's analysis of the density", "program": "our DFT code", "known_error": "In our tests on over 100 crystals, our DFT code's and VASP's mean charges of an element differed by 0.01 e in the median, and by about 0.3 e at most, in perchlorates, where our DFT code's match a calculation with all the electrons."}, "notes": ["Sites are numbered by element in the order of the structure's list, and are given only where an element's atoms differ by 0.05 e or more.", "A Bader charge is not an oxidation state: in a salt it's usually smaller, and in an alloy it also counts how the atoms share the space.", "Our own script averages the atoms' charges, and gives any maximum of the density on a bond between two like atoms of a non-metal or metalloid to those atoms.", "Electrons between the atoms, as in an electride, count as an atom's unless the density has a maximum there.", "The values leave out spin–orbit coupling."], "values": {"mean_charges_e": {"Ta": 1.38, "Ir": -2.06, "Al": 2.29}, "charges_of_unlike_sites_e": {"Ir1": -1.85, "Ir2": -2.27}, "mean_basin_volumes_Å3": {"Ta": 13.0, "Ir": 21.7, "Al": 4.1}}, "structure": {"cell": {"a": 2.928, "c": 13.053}, "sites": [["Ta", "1a", 0, 0, 0], ["Ir", "2h", 0.5, 0.5, 0.1466], ["Ir", "2h", 0.5, 0.5, 0.3836], ["Al", "1b", 0, 0, 0.5], ["Al", "2g", 0, 0, 0.2629]], "relaxed_in": "r²SCAN", "starting_structure": "a guess, made by putting other elements into another crystal's structure, and relaxing or resizing it with learned potentials"}, "ground_state": {"method": "r²SCAN", "program": "our DFT code", "energy_above_hull_meV_per_atom": 0, "magnetic_order": "none"}, "run_times": {"this_property": ["Our DFT code, r²SCAN single point with Bader charges (8 atoms, 864 k-points): 21 s on 4 vCPUs (AMD EPYC)."]}}